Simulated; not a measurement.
{"formula": "La4PtAl12", "space_group": "Im-3m", "property": "Bader charges", "method": {"name": "r²SCAN, with Bader's analysis of the density", "program": "our DFT code", "known_error": "In our tests on over 100 crystals, our DFT code's and VASP's mean charges of an element differed by 0.01 e in the median, and by about 0.3 e at most, in perchlorates, where our DFT code's match a calculation with all the electrons."}, "notes": ["Sites are numbered by element in the order of the structure's list, and are given only where an element's atoms differ by 0.05 e or more.", "A Bader charge is not an oxidation state: in a salt it's usually smaller, and in an alloy it also counts how the atoms share the space.", "Our own script averages the atoms' charges, and gives any maximum of the density on a bond between two like atoms of a non-metal or metalloid to those atoms.", "Electrons between the atoms, as in an electride, count as an atom's unless the density has a maximum there.", "The values leave out spin–orbit coupling."], "values": {"mean_charges_e": {"La": 1.06, "Pt": -3.25, "Al": -0.08}, "charges_of_unlike_sites_e": {"Al1": -0.31, "Al2": 0.14}, "mean_basin_volumes_Å3": {"La": 22.4, "Pt": 36.3, "Al": 19.0}}, "structure": {"cell": {"a": 8.917}, "sites": [["La", "8c", 0.25, 0.25, 0.25], ["Pt", "2a", 0, 0, 0], ["Al", "12d", 0.25, 0, 0.5], ["Al", "12e", 0.2927, 0, 0]], "relaxed_in": "r²SCAN", "starting_structure": "a guess, made by putting other elements into a known structure and scaling its cell"}, "ground_state": {"method": "r²SCAN", "program": "our DFT code", "energy_above_hull_meV_per_atom": 76, "magnetic_order": "none"}, "run_times": {"this_property": ["Our DFT code, r²SCAN single point with Bader charges (17 atoms, 7×7×7 k-mesh): 25 s on 4 vCPUs (AMD EPYC)."]}}